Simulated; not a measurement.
{"property": "binding of a point defect to a dislocation", "host": "Mo", "host_structure": "bcc", "dislocation": "⟨100⟩ edge dislocation", "burgers_vector": "⟨100⟩, 3.13 Å long", "line": "⟨011⟩", "glide_plane": "{011}", "defect": "Ru in place of Mo", "series": ["Substitutes for Mo, and its vacancy, at the ⟨100⟩ edge dislocation in Mo, by defect", "Ru in place of Mo at the dislocations of Mo, by dislocation", "Substitutional Ru at the ⟨100⟩ edge dislocation in bcc elements, by host"], "definition": "The defect's energy in the perfect crystal less that at its best place found at the core, each over the same cell without it, so that a positive value means attraction. The defect is defined by the atoms added and removed, and may take any shape.", "cell": "A periodic cell of 588 atoms, 8.9 Å long along the line, has two straight dislocations of opposite sign. Each lies 20 Å from the nearest other, and the cell was strained to cancel its mean normal stresses across the line, which leaves shear stresses of up to 0.5 GPa. One dislocation takes the defect.", "method": "Plane-wave PAW DFT in our DFT code, at 0 K, with no vibrations or spin–orbit coupling. Every run has a cutoff of 330 eV (the middle of its fade, and below the program's default for many elements) and Gaussian smearing of 0.25 eV. PBEsol relaxed the structures, at its own lattice. The values in r²SCAN and RPBE are single points on those, scaled to each one's own volume. Each supercell's energy follows our DFT code's search for lower electronic states, magnetic ones included. The reference is a perfect supercell of 252 atoms with the same length along the line. Forces are under 0.02 eV/Å, with the atoms over 11 Å across the line from the defect held, on a 1×1×2 k-mesh that is shifted by a quarter step. Half-shifted meshes of 2×2×7 and 3×3×7 in the two cells, run from the same moments with no new search, change PBEsol's binding by -0.03 eV, which is added to each method's value. They also decide between places within 0.08 eV.", "search": "At the core the learned potential PET-MAD made 47 relaxations, from unlike sites and from random leaps. DFT relaxed 4 structures: the lowest of those and some sites picked for their strain or bonding. The perfect crystal was searched likewise, with 1 in DFT.", "known_errors": "This kind of calculation narrowly missed its check against measurements. r²SCAN gave 9 of 13 bindings within a factor of 1.5 (median error 18%), while H in Al, N in Fe, O in Ta and Ag in Al were 36 to 70% too weak. Differences between like cases had 13 of 16 signs right, but a median error of 53%, where 50% was allowed. That covers only the hosts Al, Fe, Ni, Cu, Ag, Ta and W. In a test with embedded-atom potentials, this cell bound a vacancy 3% more strongly in W and 0% more strongly in Fe than a cell over twice as wide. In 5 DFT repeats, a line at least half as long again changed the binding by 0.015 eV (3%) on average. In 11 random cases, a search twice as wide and from another seed changed none by over 0.03 eV (3%). On nine bindings in Al, Cu, Mo and W, eight of them in smaller cells, r²SCAN in VASP differed by 0.012 eV (2%) on average, and by at most 0.035 eV (9%). On 27 in Al, Nb and Ta it differed by 0.029 eV (4%) on average, and most for Fe, whose moments differed too: by 0.12 eV (14%) in Ta, and by 0.23 eV in Nb, where our DFT code found no binding. In 58 tests of r²SCAN, PBEsol and RPBE on small cells, these settings gave forces within 0.5% of those at 600 eV with the default cores.", "binding_energy_eV": {"PBEsol": 1.19, "r²SCAN": 1.25, "RPBE": 1.13}, "agreement": "All find attraction. They span 0.12 eV, or 10% of their mean size.", "by_place": {"about": "PBEsol's binding at each unlike place that it relaxed, on the relaxations' mesh, plus the finer meshes' change of the best place's binding. So the other rows can be 0.1 eV off.", "columns": ["x from the core's middle (Å)", "y", "the clean site's volume (% over the crystal's)", "nearest atoms", "binding (eV)"], "rows": [[0.8, -1.5, -6.2, "11 Mo at 2.52–3.01 Å", 1.19], [-0.7, -1.3, 1.6, "11 Mo at 2.57–3.12 Å", 1.01], [1.4, 1.1, 23.7, "7 Mo at 2.44–2.96 Å", 0.45], [3.9, -14.6, -0.3, "14 Mo at 2.71–3.11 Å", 0.02, "between the dislocations"]]}, "structures_in_PBEsol": {"about": "Of the main states. Atoms are given in Å from the guest, with z along the line, and at the core y normal to {011}. The crystal's nearest neighbours are 2.71 Å apart. A Löwdin charge depends on its basis, and suits only a comparison of the two places.", "clean_core": {"atoms_unlike_the_crystal's_by_common_neighbour_analysis_in_4.43_ang_of_line": {"other": 12}}, "at_the_core": {"ang_from_the_core's_middle": 1.7, "side": "the extra half-plane's (compressed)", "clean_site's_Voronoi_volume_percent_over_the_crystal's": -6.2, "nearest_atoms": "11 Mo at 2.52–3.01 Å", "ang_off_its_site": 0.09, "host_atoms_that_moved_over_0.3_bonds": 0, "Lowdin_charge_e": 0.11, "moment_added_to_the_cell_muB": 0.0, "atoms": ["Ru 0.00 0.00 0.00", "Mo 0.52 2.46 0.00", "Mo -1.52 -2.03 0.00", "Mo 1.50 -2.05 0.00", "Mo 1.33 0.25 -2.24", "Mo 1.33 0.25 2.24", "Mo -1.39 0.33 2.21", "Mo -1.39 0.33 -2.21", "Mo 2.74 0.36 0.00", "Mo -2.73 0.46 0.00", "Mo -0.01 -2.06 -2.19", "Mo -0.01 -2.06 2.19"]}, "in_the_perfect_crystal": {"nearest_atoms": "14 Mo at 2.73–3.10 Å", "ang_off_its_site": 0.0, "host_atoms_that_moved_over_0.3_bonds": 0, "Lowdin_charge_e": 0.14, "moment_added_to_the_cell_muB": 0.0, "atoms": ["Ru 0.00 0.00 0.00", "Mo -1.57 2.23 0.00", "Mo 1.57 -2.22 0.00", "Mo -1.57 -2.23 0.00", "Mo 1.58 2.23 0.00", "Mo -1.57 0.00 2.23", "Mo 1.57 0.00 2.23", "Mo -1.57 0.00 -2.23", "Mo 1.57 0.00 -2.23", "Mo 0.00 -2.19 2.19", "Mo -3.09 0.00 0.00", "Mo 3.10 0.00 0.00", "Mo 0.00 2.19 -2.19", "Mo 0.00 -2.19 -2.19", "Mo 0.00 2.19 2.19"]}}, "run_times": ["PBEsol relaxation of the host alone in the dipole's cell, with a search for lower electronic states, in our DFT code (588 atoms): 166 s on one H200.", "a search of a defect's sites and shapes, with the learned potential PET-MAD, 2 runs (252 to 588 atoms): 95 to 169 s each on 16 vCPUs (AMD EPYC).", "PBEsol relaxation of the defect in the dipole's cell, with a search for lower electronic states, in our DFT code, 4 runs (588 atoms): 167 to 186 s each on one H100.", "PBEsol single point of the host alone in the dipole's cell, on a finer mesh, in our DFT code (588 atoms): 70 s on one H200.", "PBEsol single point of the defect in the dipole's cell, on a finer mesh, in our DFT code (588 atoms): 77 s on one H100.", "r²SCAN single point of the defect in the dipole's cell, with a search for lower electronic states, in our DFT code (588 atoms): 261 s on one H100.", "r²SCAN single point of the host alone in the dipole's cell, with a search for lower electronic states, in our DFT code (588 atoms): 254 s on one H200.", "RPBE single point of the defect in the dipole's cell, with a search for lower electronic states, in our DFT code (588 atoms): 140 s on one H100.", "RPBE single point of the host alone in the dipole's cell, with a search for lower electronic states, in our DFT code (588 atoms): 136 s on one H200.", "PBEsol relaxation of the host alone in the perfect supercell, with a search for lower electronic states, in our DFT code (252 atoms): 1,207 s on 16 vCPUs (AMD EPYC).", "PBEsol relaxation of the defect in the perfect supercell, with a search for lower electronic states, in our DFT code (252 atoms): 37 s on one H100.", "PBEsol single point of the host alone in the perfect supercell, on a finer mesh, in our DFT code (252 atoms): 23 s on one H200.", "PBEsol single point of the defect in the perfect supercell, on a finer mesh, in our DFT code (252 atoms): 27 s on one H100.", "r²SCAN single point of the defect in the perfect supercell, with a search for lower electronic states, in our DFT code (252 atoms): 58 s on one H100.", "r²SCAN single point of the host alone in the perfect supercell, with a search for lower electronic states, in our DFT code (252 atoms): 2,073 s on 16 vCPUs (AMD EPYC).", "RPBE single point of the defect in the perfect supercell, with a search for lower electronic states, in our DFT code (252 atoms): 33 s on one H100.", "RPBE single point of the host alone in the perfect supercell, with a search for lower electronic states, in our DFT code (252 atoms): 1,298 s on 16 vCPUs (AMD EPYC)."]}